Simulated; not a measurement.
{"material": "R-3m PtCoO₂(0001) on P-6m2 GaSe(0001)", "family": "metals on semiconductors and insulators", "design": {"substrate": "GaSe", "film": "PtCoO2", "fit": 1}, "method": "One abrupt interface between two stoichiometric slabs in vacuum, at 0 K, with the film strained to the substrate. Indices are on the axes of each space group's standard setting. Each crystal was relaxed beforehand in r²SCAN+rVV10 in VASP. The learned potential PET-MAD ranked its faces and endings, and with D3 chose the arrangement, and but for magnetic metals and some other magnets set the film's thinning and inner displacements and each slab's far face, which DFT holds as they are. r²SCAN+rVV10 in our DFT code (PAW, 480 eV, dipole correction) relaxed up to 6 Å on each side of the interface, and the same atoms of each slab alone, for up to three pairs of endings. The values are those of the pair with the highest work of separation less the cost of its two cuts, which is the potential's less what the bare slabs gain in DFT. Band edges are those of the unstrained bulk crystals in HSE06, plus any spin–orbit shift from r²SCAN in VASP, lined up by the atoms' potentials in each slab's middle, and followed to the interface along any field there.", "check_against_measurements": {"summary": "The barriers were compared with published measurements on 249 pairs, whatever face was measured and with a pair's two barriers related by its measured gap, and were 0.45 eV off for electrons and 0.53 for holes (root mean square), with the largest misses on wide gaps. Their differences between two substrates under one metal beat predicting none, though for electrons only narrowly without the gaps of over 5 eV, but those between two metals on one substrate didn't: they were 0.44 eV off against 0.38, though 70% of those measured at 0.2 eV or more had the right sign. The works were compared with those of 62 pairs, mostly from liquid drops on ceramics or glass and then raised by 28% (the median by which the solid metals' calculated surface energies exceed their liquids' measured surface tensions), and were 0.76 J/m² too high on average, most of all on nitrides, SiC and diamond, and their differences were worse than predicting none (1.04 against 0.54 J/m²). The dipole is unchecked. Where two metals' barriers were calculated to differ by 0.65 eV or more, the measured difference was typically a third of that, so a ranking of metals is the calculation's, and may not hold in real contacts. The 25 electron barriers that were calculated at 0.6 eV or less, with 1.5 eV or more for holes, were 0.5 eV too low on average. About a fifth of the library was added after this comparison: most of its magnets, ordered alloys and semimetals, every crystal of over 24 atoms, and those with Pr, Nd or a noble gas. Eleven electron barriers with those metals, seven of them Cr's, were then 0.77 eV off, or 0.43 without Cr on BN, which was 2.2 eV too low. Three more were stopped unfinished.", "properties": {"electron barrier": {"bar": "missed, with an error in a change of substrate of 0.63 eV, against a bar of 0.40 and 1.31 for predicting no change", "least_change_taken_as_resolved": "0.65 eV"}, "hole barrier": {"bar": "missed, with an error in a change of substrate of 0.80 eV, against a bar of 0.40 and 1.71 for predicting no change", "least_change_taken_as_resolved": "0.8 eV"}}, "failed": {"a barrier's change between two metals on one substrate": "an error of 0.44 eV, against a bar of 0.40 and 0.38 for predicting no change", "work of separation": "an error in a change of 1.04 J/m², against a bar of 0.45 and 0.54 for predicting no change"}}, "known_limit": "Against measurements of liquid metals on crystals with a gap, this method's works of separation did worse than predicting no change. They are those of ideal, clean faces, and can be many times the measured ones, above all on diamond, SiC and nitrides.", "warnings": ["Nothing tests how far the two crystals would react in time, or whether this interface could be grown. Other faces, endings or oxygen contents can give very different values."], "substrate": {"formula": "GaSe", "space_group": "P-6m2", "lattice_lengths_A": [3.76, 3.76, 16.028], "face": "(0001)", "cells_in_the_ending": 1, "outer_planes_before_relaxing": "Se, Ga at 1.2 Å", "on_the_relaxed_bare_face": "each element's outermost atom lies at a depth of 0.0 Å for Se and 1.2 Å for Ga", "hse06_gap_eV": 1.78, "r2scan_rvv10_gap_without_spin_orbit_coupling_eV": 1.39, "spin_orbit_coupling_included": true, "bare_ionisation_energy_eV": 5.41, "bare_electron_affinity_eV": 3.63}, "film": {"formula": "PtCoO2", "space_group": "R-3m", "lattice_lengths_A": [2.815, 2.815, 17.819], "face": "(0001)", "cells_in_the_ending": 1, "outer_planes_before_relaxing": "Pt, O at 2.0 Å, Co at 3.0 Å", "on_the_relaxed_bare_face": "each element's outermost atom lies at a depth of 0.0 Å for Pt, 2.0 Å for O and 3.0 Å for Co", "note": "The lattice lengths are the unstrained crystal's, and the bare levels the strained film's.", "bare_work_function_eV": 5.18}, "fit": "7 cells of PtCoO₂(0001) on 4 of GaSe(0001), with [5-4-10] along [11-20], in 49.0 Å² and 120 atoms; the film is strained by +0.9% and +0.9% in the plane and −0.2% along its normal", "values": {"electron_barrier_eV": 0.84, "hole_barrier_eV": 0.94, "work_of_separation_J_per_m2": 1.9, "shortest_distance_across_A": 2.38, "interface_dipole_eV": 0.71}, "standard_errors": {"electron_barrier_eV": 0.01, "hole_barrier_eV": 0.01}, "definitions": {"electron_barrier_eV": "The substrate's conduction edge less the Fermi level.", "hole_barrier_eV": "The Fermi level less the substrate's valence edge.", "work_of_separation_J_per_m2": "The energy to part the interface into two relaxed slabs, with the film still strained.", "shortest_distance_across_A": "The shortest distance between an atom of the substrate and one of the film.", "interface_dipole_eV": "How far joining raises the film's levels against the substrate's, from where a common vacuum level puts them.", "standard_errors": "Rough allowances for tied endings, a field in a slab, charge in r²SCAN's bands or a semimetal's gap on the k-mesh. They aren't statistical, and leave out the method's own error."}, "search": ["the learned potential PET-MAD, with D3's dispersion, relaxed 64 placings of 4 pairs of endings, and has a work of separation of 2.02 J/m² for this one", "GaSe ends, before relaxing and in one cell of its face, in Se, Ga at 1.2 Å", "PtCoO₂ ends, before relaxing and in one cell of its face, in Pt, O at 2.0 Å, Co at 3.0 Å"], "other_endings": ["in the same DFT with GaSe ending in another arrangement of the same planes, which ranks 0.00 J/m² behind: electron barrier 0.82 eV, hole barrier 0.96 eV, dipole +0.71 eV and work of separation 1.90 J/m², with a bare ionisation energy of 5.43 eV for GaSe and Pt–Se nearest across (its joined cell's furthest atom, of Se, moved 0.19 Å)", "another pair of endings ties with the first, in this ranking or in the potential's alone, so its values could have come first"], "bonding": "shortest distance across 2.38 Å (Pt–Se, the film's atom first); contacts within 1.17 times their covalent radii and 0.7 Å of both atoms' shortest: Pt–Se 14.3 per nm² at 2.38–2.53 Å", "structure": {"cell_A": [[7.52, 0.0, 0.0], [-3.76, 6.512, 0.0], [0.0, 0.0, 56.0]], "symbols": "Se Ga Ga Se Se Ga Ga Se Se Ga Ga Se Se Ga Ga Se Se Ga Ga Se Se Ga Ga Se Se Ga Ga Se Se Ga Ga Se Se Ga Ga Se Se Ga Ga Se Se Ga Ga Se Se Ga Ga Se Se Ga Ga Se Se Ga Ga Se Se Ga Ga Se Se Ga Ga Se O Co O Pt O Co O Pt O Co O Pt O Co O Pt O Co O Pt O Co O Pt O Co O Pt O Co O Pt O Co O Pt O Co O Pt O Co O Pt O Co O Pt O Co O Pt O Co O Pt", "substrate_atoms": 64, "positions_from_the_learned_potential_A": [[-0.0, 0.0, 7.56], [-0.0, 2.17, 8.72], [0.0, 2.17, 11.16], [0.0, 0.0, 12.32], [1.88, 1.09, 15.59], [0.0, 0.0, 16.74], [0.0, 0.0, 19.18], [1.88, 1.09, 20.33], [0.0, 0.0, 23.6], [0.0, 2.17, 24.76], [0.0, 2.17, 27.19], [0.0, 0.0, 28.35], [1.88, 1.09, 31.61], [3.75, 6.51, 32.77], [3.73, 6.47, 35.23], [1.9, 1.07, 36.28], [-1.88, 3.26, 7.56], [-1.88, 5.43, 8.72], [-1.88, 5.43, 11.16], [-1.88, 3.26, 12.32], [0.0, 4.34, 15.59], [-1.88, 3.26, 16.74], [-1.88, 3.26, 19.18], [0.0, 4.34, 20.33], [-1.88, 3.26, 23.6], [-1.88, 5.43, 24.76], [-1.88, 5.43, 27.19], [-1.88, 3.26, 28.35], [0.0, 4.34, 31.61], [5.64, 3.26, 32.76], [-1.86, 3.24, 35.22], [0.02, 4.28, 36.51], [3.76, 0.0, 7.56], [3.76, 2.17, 8.72], [3.76, 2.17, 11.16], [3.76, -0.0, 12.32], [5.64, 1.09, 15.59], [3.76, -0.0, 16.74], [3.76, -0.0, 19.18], [5.64, 1.09, 20.33], [3.76, -0.0, 23.6], [3.76, 2.17, 24.76], [3.76, 2.17, 27.19], [3.76, -0.0, 28.35], [5.64, 1.09, 31.61], [0.01, 6.51, 32.76], [0.06, 6.47, 35.23], [5.62, 1.09, 36.5], [1.88, 3.26, 7.56], [1.88, 5.43, 8.72], [1.88, 5.43, 11.16], [1.88, 3.26, 12.32], [3.76, 4.34, 15.59], [1.88, 3.26, 16.74], [1.88, 3.26, 19.18], [3.76, 4.34, 20.33], [1.88, 3.26, 23.6], [1.88, 5.43, 24.76], [1.88, 5.43, 27.19], [1.88, 3.26, 28.35], [3.76, 4.34, 31.61], [1.88, 3.27, 32.76], [1.89, 3.29, 35.23], [3.81, 4.35, 36.5], [-2.94, 6.34, 48.44], [-2.4, 4.79, 47.58], [-1.86, 3.24, 46.6], [-1.87, 3.24, 44.63], [-1.87, 3.24, 42.62], [-2.94, 6.34, 41.67], [-2.39, 4.8, 40.73], [-2.52, 4.8, 38.67], [6.19, 1.69, 48.44], [6.73, 0.14, 47.58], [3.51, 5.1, 46.6], [3.5, 5.1, 44.63], [3.5, 5.1, 42.62], [6.19, 1.68, 41.67], [6.74, 0.13, 40.72], [6.65, 0.25, 38.67], [1.9, 5.41, 48.44], [2.43, 3.86, 47.58], [2.97, 2.31, 46.6], [2.97, 2.31, 44.63], [2.96, 2.31, 42.62], [1.89, 5.41, 41.66], [2.41, 3.85, 40.72], [2.56, 3.87, 38.67], [4.05, 3.55, 48.44], [4.58, 2.0, 47.58], [5.12, 0.45, 46.6], [5.12, 0.45, 44.63], [5.11, 0.45, 42.62], [4.04, 3.55, 41.67], [4.56, 2.01, 40.73], [4.62, 1.9, 38.67], [3.51, 0.76, 48.44], [0.29, 5.72, 47.58], [0.82, 4.17, 46.6], [0.82, 4.17, 44.63], [0.82, 4.17, 42.62], [3.5, 0.76, 41.67], [0.28, 5.74, 40.72], [0.22, 5.6, 38.67], [-0.79, 4.48, 48.44], [-0.25, 2.93, 47.58], [0.29, 1.38, 46.6], [0.28, 1.38, 44.63], [0.28, 1.37, 42.62], [-0.79, 4.48, 41.67], [-0.25, 2.91, 40.73], [-0.19, 3.02, 38.67], [1.36, 2.62, 48.44], [1.9, 1.07, 47.58], [-1.32, 6.03, 46.6], [-1.33, 6.03, 44.63], [-1.33, 6.03, 42.62], [1.35, 2.61, 41.67], [1.89, 1.07, 40.69], [1.89, 1.07, 38.64]], "relaxed_positions_A": [[-0.0, 0.0, 7.56], [-0.0, 2.17, 8.72], [0.0, 2.17, 11.16], [0.0, 0.0, 12.32], [1.88, 1.09, 15.59], [0.0, 0.0, 16.74], [0.0, 0.0, 19.18], [1.88, 1.09, 20.33], [0.0, 0.0, 23.6], [0.0, 2.17, 24.76], [0.0, 2.17, 27.19], [0.0, 0.0, 28.35], [1.88, 1.09, 31.61], [3.76, 6.5, 32.77], [3.7, 6.47, 35.23], [1.89, 1.07, 36.3], [-1.88, 3.26, 7.56], [-1.88, 5.43, 8.72], [-1.88, 5.43, 11.16], [-1.88, 3.26, 12.32], [0.0, 4.34, 15.59], [-1.88, 3.26, 16.74], [-1.88, 3.26, 19.18], [0.0, 4.34, 20.33], [-1.88, 3.26, 23.6], [-1.88, 5.43, 24.76], [-1.88, 5.43, 27.19], [-1.88, 3.26, 28.35], [0.0, 4.34, 31.61], [5.64, 3.26, 32.76], [-1.87, 3.24, 35.21], [0.01, 4.27, 36.54], [3.76, 0.0, 7.56], [3.76, 2.17, 8.72], [3.76, 2.17, 11.16], [3.76, 0.0, 12.32], [5.64, 1.09, 15.59], [3.76, 0.0, 16.74], [3.76, 0.0, 19.18], [5.64, 1.09, 20.33], [3.76, 0.0, 23.6], [3.76, 2.17, 24.76], [3.76, 2.17, 27.19], [3.76, 0.0, 28.35], [5.64, 1.09, 31.61], [0.01, 6.52, 32.77], [0.06, 6.45, 35.23], [5.6, 1.1, 36.54], [1.88, 3.26, 7.56], [1.88, 5.43, 8.72], [1.88, 5.43, 11.16], [1.88, 3.26, 12.32], [3.76, 4.34, 15.59], [1.88, 3.26, 16.74], [1.88, 3.26, 19.18], [3.76, 4.34, 20.33], [1.88, 3.26, 23.6], [1.88, 5.43, 24.76], [1.88, 5.43, 27.19], [1.88, 3.26, 28.35], [3.76, 4.34, 31.61], [1.87, 3.26, 32.77], [1.9, 3.31, 35.23], [3.82, 4.36, 36.53], [-2.94, 6.34, 48.48], [-2.4, 4.79, 47.62], [-1.86, 3.24, 46.63], [-1.87, 3.24, 44.66], [-1.87, 3.24, 42.66], [-2.94, 6.34, 41.7], [-2.39, 4.8, 40.76], [-2.5, 4.79, 38.67], [6.19, 1.69, 48.48], [6.73, 0.14, 47.62], [3.51, 5.1, 46.63], [3.5, 5.1, 44.66], [3.5, 5.1, 42.66], [6.19, 1.69, 41.7], [6.74, 0.14, 40.75], [6.64, 0.22, 38.67], [1.9, 5.41, 48.48], [2.43, 3.86, 47.62], [2.97, 2.31, 46.63], [2.97, 2.31, 44.66], [2.96, 2.31, 42.66], [1.89, 5.41, 41.69], [2.42, 3.85, 40.75], [2.54, 3.89, 38.67], [4.05, 3.55, 48.48], [4.58, 2.0, 47.62], [5.12, 0.45, 46.63], [5.12, 0.45, 44.66], [5.11, 0.45, 42.66], [4.04, 3.55, 41.7], [4.56, 2.01, 40.76], [4.61, 1.93, 38.67], [3.51, 0.76, 48.48], [0.29, 5.72, 47.62], [0.82, 4.17, 46.63], [0.82, 4.17, 44.66], [0.82, 4.17, 42.66], [3.5, 0.76, 41.7], [0.27, 5.73, 40.75], [0.25, 5.61, 38.67], [-0.79, 4.48, 48.48], [-0.25, 2.93, 47.62], [0.29, 1.38, 46.63], [0.28, 1.38, 44.66], [0.28, 1.37, 42.66], [-0.79, 4.48, 41.7], [-0.26, 2.91, 40.76], [-0.22, 3.0, 38.67], [1.36, 2.62, 48.48], [1.9, 1.07, 47.62], [-1.32, 6.03, 46.63], [-1.33, 6.03, 44.66], [-1.33, 6.03, 42.66], [1.35, 2.62, 41.7], [1.89, 1.07, 40.72], [1.89, 1.07, 38.68]], "largest_force_eV_per_A": 0.015}, "run_times": ["structure search with the learned potential PET-MAD and D3 (120 atoms): 258 s on 16 vCPUs (AMD EPYC).", "r²SCAN+rVV10 potentials and edges of a bulk crystal in our DFT code (8 atoms): 5 s on 16 vCPUs (AMD EPYC).", "HSE06 band edges of a bulk crystal in our DFT code (8 atoms): 9 s on 16 vCPUs (AMD EPYC).", "r²SCAN+rVV10 relaxation of a slab in our DFT code, 5 runs (56 to 120 atoms): 81 to 1,196 s each on 16 vCPUs (AMD EPYC, Intel Xeon).", "r²SCAN+rVV10 single point of a slab in our DFT code, 2 runs (120 atoms): 386 to 436 s each on 60 vCPUs (Intel Xeon).", "r²SCAN+rVV10 single point of a slab in our DFT code, 3 runs (56 to 64 atoms): 90 to 186 s each on 16 vCPUs (AMD EPYC, Intel Xeon)."]}